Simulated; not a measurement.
{"material": "amorphous Si₇₇Al₂₃ oxynitride with 40% N", "family": "silicate, aluminate and oxynitride glasses", "design": {"Al": 23, "Mg": 0, "Sr": 0, "La": 0, "Y": 0, "Sc": 0, "Ta": 0, "Ti": 0, "nitrogen": 40}, "nominal_atomic_percent": {"Si": 29.95, "Al": 8.95, "O": 36.66, "N": 24.44}, "method": "One small cell of this glass, which a learned potential quenched from the melt. r²SCAN in the DFT code relaxed the atoms without spin, in a cell whose volume the potential had set, and HSE06 was run on the result. A gap lies between a cell's highest filled and lowest empty levels at Γ, so tail and defect states count. The formation energy is from the elements' crystals and O₂ and N₂ molecules, with no correction. The quench is many orders of magnitude faster than any real melt's, and the glass has no hydrogen or pores, so a deposited film may be denser or lighter. This composition may crystallise, unmix or lose nitrogen when it is really melted.", "check_against_measurements": "None of these values has been checked against measurements.", "atoms_in_the_cell": {"Al": 7, "N": 19, "O": 28, "Si": 23}, "shows_crystalline_order": false, "formation_energy_ev_per_atom": -2.062, "r2scan_gap_ev": 3.822, "hse06_gap_ev": 4.82, "relaxation": {"converged": true, "steps": 7, "energy_change_ev": -0.158, "largest_force_left_ev_per_angstrom": 0.053}, "structure_from_the_learned_potential": {"cubic_cell_side_angstrom": 9.819, "positions_angstrom": {"Al": [[2.408, 8.32, 1.863], [9.461, 8.037, 0.912], [9.038, 1.082, 3.644], [2.041, 0.214, 4.174], [3.456, 4.78, 8.366], [5.942, 4.48, 4.564], [1.917, 5.549, 0.987]], "N": [[3.264, 6.847, 1.23], [4.285, 1.316, 7.439], [3.746, 8.385, 6.357], [6.3, 2.666, 0.622], [2.651, 5.425, 6.649], [8.5, 1.684, 5.252], [6.019, 7.616, 0.288], [8.977, 6.507, 3.679], [1.392, 5.246, 9.015], [7.065, 4.206, 3.023], [2.541, 3.406, 4.58], [9.619, 5.664, 7.039], [7.496, 5.01, 5.362], [3.532, 1.776, 0.406], [8.87, 7.061, 9.36], [2.014, 3.912, 1.872], [1.57, 7.744, 8.005], [4.293, 2.378, 2.707], [5.179, 3.004, 5.392]], "O": [[0.434, 2.972, 6.956], [5.148, 3.915, 8.067], [1.525, 8.352, 3.51], [6.153, 0.099, 6.026], [7.927, 7.651, 5.715], [3.131, 9.791, 2.482], [9.753, 3.966, 3.702], [1.017, 1.583, 3.294], [1.857, 5.906, 4.118], [1.204, 0.617, 5.679], [8.105, 8.981, 1.279], [6.85, 2.18, 7.376], [1.8, 0.709, 8.422], [6.856, 5.158, 9.77], [4.21, 4.386, 0.384], [8.844, 0.548, 7.369], [4.05, 6.526, 8.45], [4.459, 5.418, 4.483], [3.568, 8.881, 9.476], [6.661, 7.917, 3.149], [0.74, 6.733, 1.778], [5.588, 0.045, 1.689], [8.229, 1.802, 2.313], [1.162, 8.943, 0.628], [2.587, 3.241, 8.15], [3.718, 0.795, 4.862], [8.898, 9.174, 3.759], [6.942, 6.457, 7.639]], "Si": [[0.777, 6.867, 3.466], [0.356, 6.547, 8.393], [3.067, 1.728, 8.567], [3.016, 7.167, 7.158], [7.5, 0.994, 6.453], [3.956, 2.421, 4.404], [1.061, 4.405, 7.431], [1.976, 9.044, 8.993], [8.397, 4.862, 3.921], [8.013, 7.889, 4.111], [4.256, 0.926, 1.738], [4.49, 0.022, 6.269], [7.204, 6.653, 9.218], [7.149, 2.901, 1.981], [6.596, 8.597, 1.628], [0.014, 1.472, 6.359], [3.471, 3.204, 1.383], [5.804, 3.972, 9.645], [2.971, 5.056, 4.964], [8.029, 6.158, 6.452], [5.353, 2.608, 7.016], [4.306, 7.42, 0.049], [1.346, 3.25, 3.323]]}}, "structure_relaxed_by_dft": {"cubic_cell_side_angstrom": 9.819, "positions_angstrom": {"Al": [[2.353, 8.266, 1.903], [9.445, 8.071, 0.906], [9.017, 1.094, 3.646], [2.037, 0.205, 4.2], [3.458, 4.758, 8.339], [5.942, 4.496, 4.542], [1.925, 5.538, 0.973]], "N": [[3.252, 6.854, 1.205], [4.328, 1.312, 7.434], [3.781, 8.371, 6.368], [6.344, 2.639, 0.59], [2.632, 5.417, 6.644], [8.52, 1.708, 5.251], [6.012, 7.615, 0.279], [8.958, 6.496, 3.682], [1.355, 5.24, 8.996], [7.066, 4.2, 3.004], [2.544, 3.403, 4.568], [9.581, 5.713, 7.039], [7.493, 4.996, 5.368], [3.543, 1.745, 0.427], [8.864, 7.06, 9.378], [2.018, 3.902, 1.866], [1.561, 7.753, 8.002], [4.263, 2.347, 2.72], [5.185, 3.018, 5.386]], "O": [[0.477, 3.008, 6.92], [5.171, 3.927, 8.065], [1.506, 8.335, 3.564], [6.192, 0.123, 6.021], [7.886, 7.67, 5.698], [3.1, 9.748, 2.497], [9.754, 3.964, 3.681], [1.011, 1.573, 3.306], [1.841, 5.894, 4.135], [1.21, 0.614, 5.695], [8.082, 8.989, 1.288], [6.89, 2.229, 7.378], [1.845, 0.707, 8.409], [6.852, 5.168, 9.781], [4.217, 4.363, 0.404], [8.862, 0.599, 7.384], [4.027, 6.513, 8.447], [4.45, 5.437, 4.471], [3.589, 8.888, 9.441], [6.653, 7.894, 3.142], [0.777, 6.777, 1.796], [5.552, 0.004, 1.719], [8.239, 1.8, 2.297], [1.165, 8.951, 0.619], [2.644, 3.215, 8.221], [3.729, 0.79, 4.86], [8.883, 9.184, 3.766], [6.928, 6.475, 7.634]], "Si": [[0.757, 6.85, 3.487], [0.338, 6.574, 8.397], [3.119, 1.708, 8.575], [3.0, 7.172, 7.154], [7.529, 1.037, 6.461], [3.956, 2.412, 4.42], [0.987, 4.465, 7.411], [1.995, 9.046, 8.992], [8.382, 4.84, 3.922], [8.001, 7.893, 4.097], [4.224, 0.889, 1.761], [4.533, 0.013, 6.27], [7.197, 6.654, 9.211], [7.181, 2.902, 1.948], [6.579, 8.578, 1.632], [0.031, 1.487, 6.353], [3.471, 3.177, 1.388], [5.813, 3.967, 9.66], [2.974, 5.044, 4.956], [7.993, 6.182, 6.43], [5.386, 2.615, 7.007], [4.303, 7.428, 0.036], [1.338, 3.235, 3.315]]}}, "run_times": ["a learned potential's quench at 7 K/ps in LAMMPS, 4 melts to a run, 4 runs (401 atoms): 4,968 to 5,051 s each on 4 vCPUs (AMD EPYC).", "a learned potential's quench of 6 small cells in LAMMPS (77 atoms): 232 s on 4 vCPUs (AMD EPYC).", "r²SCAN relaxation, 6 runs (77 to 80 atoms): 21 to 58 s each on 16 vCPUs (AMD EPYC, Intel Xeon).", "r²SCAN single point, 6 runs (77 to 80 atoms): 4 to 18 s each on 16 vCPUs (AMD EPYC, Intel Xeon).", "HSE06 single point, 6 runs (77 to 80 atoms): 36 to 91 s each on 16 vCPUs (AMD EPYC, Intel Xeon)."]}